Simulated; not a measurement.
{"property": "segregation of a dopant, solute or vacancy to a planar fault", "host": "SiC", "host_structure": "4H", "fault": "single Shockley stacking fault (3,1) on (0 0 0 1)", "guest": "O on a site of C, neutral", "series": ["Guests on sites of C at the single Shockley stacking fault (3,1) on (0 0 0 1) in 4H-SiC"], "definition": "A segregation energy is that of the cell with the guest at a site, less that with it at the reference, 13.5 Å from the fault's middle. A negative one means that the fault binds the guest. The fault's numbers are Zhdanov's, counted towards the Si face. The record is for this charge alone, which needn't be the stable one. The perfect crystal has two unlike sites, and the reference is the lower, which is cubic. Far from the fault the hexagonal one lies 0.145 eV higher in r²SCAN, and that much of such a site's energy isn't the fault's doing.", "method": "r²SCAN in VASP 6.6.1, with plane waves and PAW, in a fixed periodic cell of 288 sites, in which the faults lie 30 Å apart and the guest 10.7 Å from its images. The learned potential PET-MAD, which knows no charge, relaxed 24 starts, with the guest or its neighbours pushed off each site. r²SCAN relaxed every atom, from each ideal site, and from six pushes of the guest or a neighbour, shaken and without symmetry. It took the PAW files C, Si and O, and our own optimiser moved the atoms. Any Bader charges are critic2's, on VASP's grid, and any moments are within the PAW spheres. The plane waves had a cutoff of 500 eV, with Gaussian smearing of 0.01 eV, and energies are taken to zero width. The k-mesh was 2×2×1, shifted off Γ. Each final structure was run with and without spin, unless it had closed shells and a gap of over 0.4 eV, and the lower state kept. HSE06 and PBEsol repeated the main sites as single points on r²SCAN's structures, at 500 and 500 eV. The structures were scaled by 1.001 for PBEsol, which brings the pure host to that functional's own volume. HSE06 began from r²SCAN's spin, at the one k-point (¼, ¼, ¼) and with a coarser grid for the orbitals, and its energies add r²SCAN's change from those to its own mesh and grid. There is no spin–orbit coupling, and no vibration or temperature. Neighbours are listed out to 2.30 Å, or to 1.22 times the nearest one's distance if that is more. The clean fault's and the perfect crystal's values are from smaller cells, with their own meshes and cutoffs.", "known_errors": "No segregation energy has been checked against a measurement. Wider or longer cells moved ten guests' energies by 0.003 eV (3%) on average, and at most by 0.019. A search with about three times the starts, and harder shakes, changed one of 32 cases drawn at random by over 0.01 eV: an interstitial H, by 0.08. None of those guests had a lone pair. Any checks and tests that are quoted were made in another program, our DFT code, on like cells. On 33 cases in semiconductors, the two programs' segregation energies differed on average by 0.005 eV (2%) in r²SCAN and 0.004 (2%) in HSE06, and at most by 0.04 of 1.5 eV.", "doubts": ["Some of these results are doubtful; see the notes after them."], "agreement": "The methods agree on the sign. They span 0.012, or 59% of their mean size.", "lowest_site_near_the_fault": {"height_ang": -1.58}, "sites": [{"height_ang": 0.94, "r2SCAN": {"without_the_guest": {"stacking": "cubic", "neighbours_ang": "4 Si at 1.885"}, "neighbours_ang": "2 Si at 1.676", "move_off_the_site_ang": 0.7, "bader_charge_e": -1.7, "gap_on_a_mesh_that_misses_the_band_edges_eV": 1.64}}, {"height_ang": -1.58, "r2SCAN": {"without_the_guest": {"stacking": "cubic", "neighbours_ang": "3 Si at 1.883, 1 Si at 1.888"}, "neighbours_ang": "1 Si at 1.851, 2 Si at 1.871", "move_off_the_site_ang": 0.29, "bader_charge_e": -1.7, "gap_on_a_mesh_that_misses_the_band_edges_eV": 0.75}}, {"height_ang": 3.46, "r2SCAN": {"without_the_guest": {"stacking": "hexagonal", "neighbours_ang": "3 Si at 1.884, 1 Si at 1.893"}, "neighbours_ang": "1 Si at 1.724, 1 Si at 1.771, 1 Si at 1.931", "move_off_the_site_ang": 0.74, "bader_charge_e": -1.7, "gap_on_a_mesh_that_misses_the_band_edges_eV": 1.2}}, {"height_ang": -4.09, "r2SCAN": {"without_the_guest": {"stacking": "hexagonal", "neighbours_ang": "3 Si at 1.882, 1 Si at 1.894"}, "neighbours_ang": "1 Si at 1.830, 2 Si at 1.868", "move_off_the_site_ang": 0.33, "bader_charge_e": -1.7, "gap_on_a_mesh_that_misses_the_band_edges_eV": 0.74}}, {"height_ang": 13.53, "role": "the reference", "stands_at_eV": 0.0, "r2SCAN": {"without_the_guest": {"stacking": "cubic", "neighbours_ang": "4 Si at 1.886"}, "neighbours_ang": "2 Si at 1.676", "move_off_the_site_ang": 0.7, "bader_charge_e": -1.7, "gap_on_a_mesh_that_misses_the_band_edges_eV": 1.63}}, {"height_ang": -14.16, "r2SCAN": {"without_the_guest": {"stacking": "hexagonal", "neighbours_ang": "3 Si at 1.882, 1 Si at 1.894"}, "neighbours_ang": "1 Si at 1.724, 1 Si at 1.754, 1 Si at 1.966", "move_off_the_site_ang": 0.72, "bader_charge_e": -1.7, "gap_on_a_mesh_that_misses_the_band_edges_eV": 1.28}}], "relaxation_volume_at_the_reference_from_the_cell's_pressure_r2SCAN_ang3": 2.7, "clean_fault_r2SCAN": {"energy_mJ_per_m2": 15.1, "expansion_along_the_normal_ang": 0.001, "volume_for_each_site_ang3": 10.32}, "perfect_crystal_r2SCAN": {"space_group": "P6_3mc (186)", "unstrained_cell_to_which_the_indices_refer": {"a_ang": 3.076, "b_ang": 3.076, "c_ang": 10.071, "alpha": 90.0, "beta": 90.0, "gamma": 120.0}, "bulk_modulus_at_fixed_shape_and_sites_GPa": 228, "unstrained_gap_on_its_own_denser_mesh_eV": 2.61}, "structures_r2SCAN": {"about": "The atoms are those nearest the guest, in Å from it, with z along the fault's normal.", "cell_ang": [[9.228, -5.328, 0.0], [0.0, 10.655, 0.0], [-1.538, -0.888, 30.214]], "at_a_height_of_0.94_ang": ["O 0.000 0.000 0.000", "Si -0.003 0.431 -1.620", "Si -0.004 -1.370 0.968", "Si 1.380 1.585 1.141", "Si -1.391 1.588 1.143", "C 1.565 -2.152 0.395", "C -1.573 -2.151 0.395", "C 1.562 -0.369 -2.166", "C -1.569 -0.368 -2.165", "Si 1.550 -2.134 -1.499", "Si -1.557 -2.133 -1.499", "C 2.952 0.596 0.428", "C -2.960 0.596 0.428", "C -0.004 2.270 -2.047", "C -0.003 -1.168 2.862", "Si 3.044 0.560 -1.469", "Si -3.052 0.560 -1.469", "Si 3.050 -1.193 1.043", "Si -3.059 -1.193 1.044"], "at_the_reference": ["O 0.000 0.000 0.000", "Si 0.009 -0.432 -1.620", "Si 0.009 1.365 0.972", "Si -1.373 -1.584 1.148", "Si 1.399 -1.588 1.152", "C -1.559 2.151 0.401", "C -1.559 0.367 -2.159", "C 1.579 2.149 0.401", "C 1.578 0.367 -2.156", "Si -1.544 2.132 -1.492", "Si 1.564 2.131 -1.492", "C -2.946 -0.597 0.435", "C 0.010 -2.272 -2.040", "C 2.968 -0.597 0.436", "C 0.011 1.164 2.867", "Si -3.039 -0.561 -1.460", "Si -3.044 1.192 1.050", "Si 3.060 -0.562 -1.459", "Si 3.065 1.191 1.050"]}, "notes_on_the_results": {"doubts": ["The lowest form found isn't the same at every site, so a lower one may have been missed at some.", "Every method takes the structures that r²SCAN prefers. At one or more sites, PBEsol probably prefers another form, so from its own lowest structures its energies would differ.", "The guest or a neighbour lies off its site at the reference, and some sites have another form or direction, which feels its images differently. In five such cases, our DFT code's r²SCAN energies in a cell with twice the sites differed by 0.01 to 0.04 eV (2 to 28%) at the main site, and by up to 0.09 eV at others."]}, "run_times": ["r²SCAN relaxation of the perfect crystal, in VASP (8 atoms): 614 s on 16 vCPUs (AMD EPYC).", "r²SCAN relaxation of a fault, with single points of it and of the perfect crystal, in VASP (24 atoms): 473 s on 32 vCPUs (AMD EPYC).", "a search of a guest's sites and forms on the learned potential PET-MAD (288 atoms): 239 s on 16 vCPUs (AMD EPYC).", "r²SCAN runs of the wide cell without a guest, in VASP, 2 runs (288 atoms): 1,009 to 6,084 s each on 32 vCPUs (AMD EPYC).", "r²SCAN relaxation and single point of a guest at one site, in VASP, 42 runs (288 atoms): 6,152 to 41,169 s each on 32 vCPUs (AMD EPYC, Intel Xeon).", "HSE06 single points on r²SCAN's structures, in VASP, 3 runs (288 atoms): 2,256 to 4,472 s each on 32 vCPUs (AMD EPYC, Intel Xeon).", "PBEsol search for the perfect crystal's volume, in VASP (8 atoms): 41 s on 16 vCPUs (AMD EPYC).", "PBEsol single points on r²SCAN's structures, in VASP, 3 runs (288 atoms): 402 to 436 s each on 32 vCPUs (AMD EPYC)."]}